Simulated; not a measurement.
{"formula": "Ti4NbNi5Sn5", "space_group": "R3m", "property": "orbital make-up of the electronic states", "method": {"name": "r²SCAN, with Löwdin's projections of the states", "program": "our DFT code", "known_error": "In our tests on 61 crystals, our DFT code and VASP agreed within 0.05 eV on a centre and 1 point on a share nine times in ten, but another choice of orbitals often changes a share by 10 to 60% of itself, and typically moves a centre by 0.1 eV, or by 0.3 for an early metal's d and 0.7 for a metal's p."}, "notes": ["Our DFT code projects the states on free atoms' orbitals, made orthogonal by Löwdin's method, and our own script averages over energy, so counts and shares are approximate.", "A shell's centre is the mean energy of the middle 80% of its filled states, over all its element's atoms, and its marks are the means around their 10% and 90% points. Its count includes its share of the bonds, so a formally empty shell has one too.", "Energies are from the Fermi level, and states are counted down to −12 eV, or −17 for Ti 3d, Nb 4d, Sn 5s and Sn 5p. A shell may have gaps between its marks, so its centre is a mean and needn't be a level. Weight in a distant band can pull a mark far out, and the centre too.", "Densities of states are of both spins, and are converged to about 5%, except beside narrow peaks and in dips. Those at the Fermi level are averaged over about 0.1 eV, so beside a steep edge they take in its tail.", "The rest of the states lies in shells that aren't named, such as most elements' outer s, or in no orbital, as between the atoms. Most metals' empty p shells aren't projected on, so their neighbours' counts and shares take in part of that weight.", "These states are calculated without spin–orbit coupling, which would split Sn 5p."], "values": {"filled_shells": {"Ti 3d": {"electrons_per_atom": 2.9, "centre_eV": -2.34, "lower_mark_eV": -5.0, "upper_mark_eV": -1.1}, "Nb 4d": {"electrons_per_atom": 4.3, "centre_eV": -3.07, "lower_mark_eV": -6.1, "upper_mark_eV": -1.2}, "Ni 3d": {"electrons_per_atom": 8.8, "centre_eV": -3.0, "lower_mark_eV": -4.0, "upper_mark_eV": -2.0}, "Sn 5s": {"electrons_per_atom": 1.4, "centre_eV": -8.57, "lower_mark_eV": -9.9, "upper_mark_eV": -5.1}, "Sn 5p": {"electrons_per_atom": 3.2, "centre_eV": -3.51, "lower_mark_eV": -5.6, "upper_mark_eV": -1.5}}, "states_at_the_fermi_level_per_eV_per_atom": 0.3, "mean_states_per_eV_per_atom_in_ranges_from_the_fermi_level": {"−1.5 to 0 eV": 0.35, "−0.3 to 0 eV": 0.2, "0 to 0.3 eV": 0.51, "0 to 1.5 eV": 1.26}, "shares_at_the_fermi_level_percent": {"Ti 3d": 34, "Ni 3d": 29, "Nb 4d": 23, "Sn 5p": 11, "the rest": 3}, "states_at_the_fermi_level_per_eV_per_atom_of_its_element": {"Ti 3d": 0.39, "Nb 4d": 1.04, "Ni 3d": 0.26, "Sn 5s": 0.003, "Sn 5p": 0.1}}, "structure": {"cell": {"a": 4.183, "c": 51.289}, "sites": [["Ti", "3a", 0, 0, 0], ["Ti", "3a", 0, 0, 0.1988], ["Ti", "3a", 0, 0, 0.3997], ["Ti", "3a", 0, 0, 0.7993], ["Nb", "3a", 0, 0, 0.599], ["Ni", "3a", 0, 0, 0.1494], ["Ni", "3a", 0, 0, 0.3498], ["Ni", "3a", 0, 0, 0.5491], ["Ni", "3a", 0, 0, 0.7496], ["Ni", "3a", 0, 0, 0.949], ["Sn", "3a", 0, 0, 0.0995], ["Sn", "3a", 0, 0, 0.3002], ["Sn", "3a", 0, 0, 0.4991], ["Sn", "3a", 0, 0, 0.6998], ["Sn", "3a", 0, 0, 0.8983]], "relaxed_in": "r²SCAN", "starting_structure": "a guess, made by putting other elements into another crystal's structure, and relaxing or resizing it with learned potentials"}, "ground_state": {"method": "r²SCAN", "program": "our DFT code", "energy_above_hull_meV_per_atom": 10, "magnetic_order": "none"}, "notes_on_the_results": {"notes": ["Within 1.5 eV of the Fermi level the density of states, per eV and atom and averaged over about 0.1 eV, is highest (2.26) at +0.75 eV. It stays above half of that from +0.38 to +1.23 eV. Unaveraged, it is under 0.002, as in a gap or a very light band, from about −0.79 to −0.39 eV.", "The remaining notes are on the crystal's structure and ground state.", "The ground state's Fermi level lies about 0.4 eV above a gap of about 0.4 eV, with 1 electron between them for every 15 atoms."]}, "run_times": {"this_property": ["Our DFT code, r²SCAN single point with density of states (15 atoms, 10×10×10 k-mesh, 18×18×18 k-mesh for the density of states): 6.9 min on 16 vCPUs (Intel Xeon)."]}}